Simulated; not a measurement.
{"material": "P6₃/mmc NiSb(10-10) on F-43m ScAuSn(110)", "family": "metals on semiconductors and insulators", "design": {"substrate": "ScAuSn", "film": "NiSb", "fit": 1}, "method": "One abrupt interface between two stoichiometric slabs in vacuum, at 0 K, with the film strained to the substrate. Indices are on the axes of each space group's standard setting. Each crystal was relaxed beforehand in r²SCAN+rVV10 in VASP. The learned potential PET-MAD ranked its faces and endings, and with D3 chose the arrangement, and but for magnetic metals and some other magnets set the film's thinning and inner displacements and each slab's far face, which DFT holds as they are. r²SCAN+rVV10 in our DFT code (PAW, 480 eV, dipole correction) relaxed up to 6 Å on each side of the interface, and the same atoms of each slab alone, for up to three pairs of endings. The values are those of the pair with the highest work of separation less the cost of its two cuts, which is the potential's less what the bare slabs gain in DFT. Band edges are those of the unstrained bulk crystals in HSE06, plus any spin–orbit shift from r²SCAN in VASP, lined up by the atoms' potentials in each slab's middle, and followed to the interface along any field there.", "check_against_measurements": {"summary": "The barriers were compared with published measurements on 249 pairs, whatever face was measured and with a pair's two barriers related by its measured gap, and were 0.45 eV off for electrons and 0.53 for holes (root mean square), with the largest misses on wide gaps. Their differences between two substrates under one metal beat predicting none, though for electrons only narrowly without the gaps of over 5 eV, but those between two metals on one substrate didn't: they were 0.44 eV off against 0.38, though 70% of those measured at 0.2 eV or more had the right sign. The works were compared with those of 62 pairs, mostly from liquid drops on ceramics or glass and then raised by 28% (the median by which the solid metals' calculated surface energies exceed their liquids' measured surface tensions), and were 0.76 J/m² too high on average, most of all on nitrides, SiC and diamond, and their differences were worse than predicting none (1.04 against 0.54 J/m²). The dipole is unchecked. Where two metals' barriers were calculated to differ by 0.65 eV or more, the measured difference was typically a third of that, so a ranking of metals is the calculation's, and may not hold in real contacts. The 25 electron barriers that were calculated at 0.6 eV or less, with 1.5 eV or more for holes, were 0.5 eV too low on average. About a fifth of the library was added after this comparison: most of its magnets, ordered alloys and semimetals, every crystal of over 24 atoms, and those with Pr, Nd or a noble gas. Eleven electron barriers with those metals, seven of them Cr's, were then 0.77 eV off, or 0.43 without Cr on BN, which was 2.2 eV too low. Three more were stopped unfinished.", "properties": {"electron barrier": {"bar": "missed, with an error in a change of substrate of 0.63 eV, against a bar of 0.40 and 1.31 for predicting no change", "least_change_taken_as_resolved": "0.65 eV"}, "hole barrier": {"bar": "missed, with an error in a change of substrate of 0.80 eV, against a bar of 0.40 and 1.71 for predicting no change", "least_change_taken_as_resolved": "0.8 eV"}}, "failed": {"a barrier's change between two metals on one substrate": "an error of 0.44 eV, against a bar of 0.40 and 0.38 for predicting no change", "work of separation": "an error in a change of 1.04 J/m², against a bar of 0.45 and 0.54 for predicting no change"}}, "known_limit": "Against measurements of liquid metals on crystals with a gap, this method's works of separation did worse than predicting no change. They are those of ideal, clean faces, and can be many times the measured ones, above all on diamond, SiC and nitrides. Our DFT code often warns that a k-mesh, which is shifted off Γ, lacks the crystal's symmetry. For 107 bulk crystals with that warning, the HSE06 gaps were within 0.1 eV of VASP's. Its effect on the slabs is untested.", "warnings": ["Nothing tests how far the two crystals would react in time, or whether this interface could be grown. Other faces, endings or oxygen contents can give very different values."], "caution": "Some of these results are doubtful; see the notes after them.", "substrate": {"formula": "ScAuSn", "space_group": "F-43m", "lattice_lengths_A": [6.45, 6.45, 6.45], "face": "(110)", "cells_in_the_ending": 1, "outer_planes_before_relaxing": "ScAuSn, ScAuSn at 2.3 Å", "on_the_relaxed_bare_face": "each element's outermost atom lies at a depth of 0.0 Å for Sn, 0.3 Å for Sc and 0.3 Å for Au", "hse06_gap_eV": 0.16, "r2scan_rvv10_gap_without_spin_orbit_coupling_eV": 0.22, "spin_orbit_coupling_included": true, "bare_ionisation_energy_eV": 4.16, "bare_electron_affinity_eV": 4.01}, "film": {"formula": "NiSb", "space_group": "P6_3/mmc", "lattice_lengths_A": [3.915, 3.915, 5.102], "face": "(10-10)", "cells_in_the_ending": 1, "outer_planes_before_relaxing": "Sb, Ni₂ at 1.1 Å, Sb at 2.3 Å", "on_the_relaxed_bare_face": "each element's outermost atom lies at a depth of 0.0 Å for Sb and 1.2 Å for Ni", "note": "The lattice lengths are the unstrained crystal's, and the bare levels the strained film's.", "bare_work_function_eV": 4.76}, "fit": "3 cells of NiSb(10-10) on 2 of ScAuSn(110), with [1-21-3] along [001], in 58.8 Å² and 108 atoms; the film is strained by +3.2% and −4.9% in the plane and +1.1% along its normal", "values": {"electron_barrier_eV": 0.29, "hole_barrier_eV": -0.13, "work_of_separation_J_per_m2": 1.55, "shortest_distance_across_A": 2.72, "interface_dipole_eV": 0.46}, "standard_errors": {"electron_barrier_eV": 0.13, "hole_barrier_eV": 0.13, "interface_dipole_eV": 0.13}, "definitions": {"electron_barrier_eV": "The substrate's conduction edge less the Fermi level.", "hole_barrier_eV": "The Fermi level less the substrate's valence edge.", "work_of_separation_J_per_m2": "The energy to part the interface into two relaxed slabs, with the film still strained.", "shortest_distance_across_A": "The shortest distance between an atom of the substrate and one of the film.", "interface_dipole_eV": "How far joining raises the film's levels against the substrate's, from where a common vacuum level puts them.", "standard_errors": "Rough allowances for tied endings, a field in a slab, charge in r²SCAN's bands or a semimetal's gap on the k-mesh. They aren't statistical, and leave out the method's own error."}, "search": ["the learned potential PET-MAD, with D3's dispersion, relaxed 32 placings, and has a work of separation of 1.67 J/m² for this one", "ScAuSn ends, before relaxing and in one cell of its face, in ScAuSn, ScAuSn at 2.3 Å", "NiSb ends, before relaxing and in one cell of its face, in Sb, Ni₂ at 1.1 Å, Sb at 2.3 Å"], "other_endings": [], "bonding": "shortest distance across 2.72 Å (Sb–Au, the film's atom first); contacts within 1.17 times their covalent radii and 0.7 Å of both atoms' shortest: Sb–Au 3.4 per nm² at 2.72–2.84 Å, Sb–Sn 3.4 per nm² at 2.84–2.96 Å, Sb–Sc 6.8 per nm² at 2.97–3.09 Å, Ni–Sc 3.4 per nm² at 3.18–3.24 Å", "structure": {"cell_A": [[0.0, 6.45, 0.0], [-9.121, 0.0, 0.0], [0.0, 0.0, 50.4]], "symbols": "Sc Au Sn Sc Au Sn Sc Au Sn Sc Au Sn Sc Au Sn Sc Au Sn Sc Au Sn Sc Au Sn Sc Au Sn Sc Au Sn Sc Au Sn Sc Au Sn Sc Au Sn Sc Au Sn Sc Au Sn Sc Au Sn Sc Au Sn Sc Au Sn Sc Au Sn Sc Au Sn Sb Ni Ni Sb Sb Ni Ni Sb Sb Ni Ni Sb Sb Ni Ni Sb Sb Ni Ni Sb Sb Ni Ni Sb Sb Ni Ni Sb Sb Ni Ni Sb Sb Ni Ni Sb Sb Ni Ni Sb Sb Ni Ni Sb Sb Ni Ni Sb", "substrate_atoms": 60, "positions_from_the_learned_potential_A": [[-2.28, 3.28, 7.81], [-4.56, 4.96, 7.76], [-2.29, 0.13, 7.48], [-4.56, 0.0, 9.97], [-2.28, 1.58, 10.0], [-4.56, 3.2, 9.99], [-2.28, 3.22, 12.27], [-4.56, 4.84, 12.27], [-2.28, 0.0, 12.27], [-0.0, 0.0, 14.55], [-2.28, 1.61, 14.55], [-4.56, 3.22, 14.55], [-2.28, 3.22, 16.83], [-0.0, 4.84, 16.83], [-2.28, 0.0, 16.83], [-4.56, 0.0, 19.11], [-2.28, 1.61, 19.11], [-0.0, 3.22, 19.11], [-2.28, 3.22, 21.39], [-4.56, 4.84, 21.39], [-2.28, 0.0, 21.39], [-4.56, 0.0, 23.67], [-2.28, 1.61, 23.67], [-4.56, 3.22, 23.67], [-2.3, 3.24, 25.94], [-4.55, 4.88, 25.93], [-2.27, 6.44, 25.96], [-4.58, 6.37, 28.4], [-2.32, 1.62, 28.18], [-4.49, 3.34, 28.29], [-6.84, 3.28, 7.81], [-0.0, 4.96, 7.76], [-6.85, 0.13, 7.48], [-9.12, 0.0, 9.97], [-6.84, 1.58, 10.0], [-0.0, 3.2, 9.99], [-6.84, 3.22, 12.27], [0.0, 4.84, 12.27], [-6.84, 0.0, 12.27], [-4.56, 0.0, 14.55], [-6.84, 1.61, 14.55], [0.0, 3.22, 14.55], [-6.84, 3.22, 16.83], [-4.56, 4.84, 16.83], [-6.84, 0.0, 16.83], [0.0, 0.0, 19.11], [-6.84, 1.61, 19.11], [-4.56, 3.22, 19.11], [-6.84, 3.22, 21.39], [0.0, 4.84, 21.39], [-6.84, 0.0, 21.39], [0.0, 0.0, 23.67], [-6.84, 1.61, 23.67], [0.0, 3.22, 23.67], [-6.82, 3.24, 25.9], [-0.01, 4.86, 25.96], [-6.85, 6.41, 25.94], [-9.1, 6.36, 28.42], [-6.81, 1.57, 28.09], [-9.11, 3.06, 28.04], [-2.44, 3.09, 42.92], [-4.7, 3.13, 41.67], [-3.24, 5.2, 41.67], [-3.97, 0.94, 40.68], [-3.97, 4.16, 39.49], [-6.25, 4.16, 38.37], [-4.72, 6.32, 38.37], [-2.45, 6.31, 37.19], [-2.45, 3.09, 36.13], [-4.71, 3.08, 34.96], [-3.21, 5.22, 34.95], [-3.97, 0.92, 33.79], [-3.94, 4.12, 32.69], [-3.25, 1.96, 31.54], [-1.63, 4.18, 31.67], [-2.41, 6.25, 30.35], [-5.49, 5.24, 42.92], [-7.74, 5.28, 41.67], [-6.28, 0.9, 41.67], [-7.01, 3.09, 40.68], [-7.01, 6.31, 39.49], [-0.17, 6.31, 38.37], [-7.76, 2.02, 38.37], [-5.49, 2.01, 37.19], [-5.49, 5.24, 36.13], [-7.76, 5.24, 34.97], [-6.25, 0.93, 34.95], [-7.0, 3.1, 33.85], [-7.0, 6.31, 32.69], [-6.2, 4.12, 31.62], [-4.67, 6.25, 31.55], [-5.67, 1.86, 30.54], [-8.53, 0.94, 42.92], [-1.66, 0.98, 41.67], [-0.19, 3.05, 41.67], [-0.93, 5.24, 40.68], [-0.93, 2.01, 39.49], [-3.21, 2.01, 38.37], [-1.68, 4.17, 38.37], [-8.53, 4.16, 37.19], [-8.53, 0.94, 36.13], [-1.7, 0.95, 34.96], [-0.18, 3.09, 34.96], [-0.91, 5.26, 33.83], [-1.0, 2.0, 32.7], [-0.2, 6.35, 31.57], [-7.85, 2.07, 31.68], [-8.44, 4.28, 30.49]], "relaxed_positions_A": [[-2.28, 3.28, 7.81], [-4.56, 4.96, 7.76], [-2.29, 0.13, 7.48], [-4.56, 0.0, 9.97], [-2.28, 1.58, 10.0], [-4.56, 3.2, 9.99], [-2.28, 3.22, 12.27], [-4.56, 4.84, 12.27], [-2.28, 0.0, 12.27], [0.0, 0.0, 14.55], [-2.28, 1.61, 14.55], [-4.56, 3.22, 14.55], [-2.28, 3.22, 16.83], [0.0, 4.84, 16.83], [-2.28, 0.0, 16.83], [-4.56, 0.0, 19.11], [-2.28, 1.61, 19.11], [0.0, 3.22, 19.11], [-2.28, 3.22, 21.39], [-4.56, 4.84, 21.39], [-2.28, 0.0, 21.39], [-4.56, 0.0, 23.67], [-2.28, 1.61, 23.67], [-4.56, 3.22, 23.67], [-2.31, 3.23, 25.96], [-4.57, 4.86, 25.92], [-2.29, 6.44, 25.96], [-4.61, 6.38, 28.35], [-2.34, 1.61, 28.19], [-4.5, 3.33, 28.28], [-6.84, 3.28, 7.81], [-0.0, 4.96, 7.76], [-6.85, 0.13, 7.48], [-9.12, 0.0, 9.97], [-6.84, 1.58, 10.0], [-0.0, 3.2, 9.99], [-6.84, 3.22, 12.27], [0.0, 4.84, 12.27], [-6.84, 0.0, 12.27], [-4.56, 0.0, 14.55], [-6.84, 1.61, 14.55], [0.0, 3.22, 14.55], [-6.84, 3.22, 16.83], [-4.56, 4.84, 16.83], [-6.84, 0.0, 16.83], [0.0, 0.0, 19.11], [-6.84, 1.61, 19.11], [-4.56, 3.22, 19.11], [-6.84, 3.22, 21.39], [0.0, 4.84, 21.39], [-6.84, 0.0, 21.39], [0.0, 0.0, 23.67], [-6.84, 1.61, 23.67], [0.0, 3.22, 23.67], [-6.84, 3.24, 25.92], [-0.02, 4.85, 25.96], [-6.86, 6.4, 25.93], [-9.12, 6.39, 28.42], [-6.86, 1.57, 28.09], [-9.16, 3.07, 28.07], [-2.41, 3.08, 42.94], [-4.67, 3.12, 41.68], [-3.2, 5.19, 41.69], [-3.93, 0.93, 40.7], [-3.93, 4.16, 39.51], [-6.22, 4.15, 38.38], [-4.69, 6.32, 38.39], [-2.41, 6.31, 37.21], [-2.41, 3.08, 36.15], [-4.68, 3.07, 34.96], [-3.16, 5.22, 34.96], [-3.94, 0.91, 33.79], [-3.88, 4.12, 32.69], [-3.26, 1.95, 31.54], [-1.54, 4.16, 31.66], [-2.41, 6.22, 30.35], [-5.45, 5.23, 42.94], [-7.71, 5.27, 41.68], [-6.24, 0.89, 41.69], [-6.97, 3.08, 40.7], [-6.97, 6.31, 39.51], [-0.14, 6.3, 38.38], [-7.73, 2.02, 38.39], [-5.45, 2.01, 37.21], [-5.45, 5.23, 36.15], [-7.72, 5.23, 34.97], [-6.22, 0.94, 34.97], [-6.98, 3.09, 33.83], [-6.99, 6.32, 32.68], [-6.14, 4.08, 31.61], [-4.64, 6.25, 31.59], [-5.68, 1.8, 30.53], [-8.49, 0.93, 42.94], [-1.62, 0.97, 41.68], [-0.16, 3.04, 41.69], [-0.89, 5.23, 40.7], [-0.89, 2.01, 39.51], [-3.18, 2.0, 38.38], [-1.65, 4.17, 38.39], [-8.49, 4.16, 37.21], [-8.49, 0.93, 36.15], [-1.68, 0.94, 34.98], [-0.14, 3.09, 34.97], [-0.87, 5.25, 33.82], [-1.0, 1.98, 32.71], [-0.19, 6.35, 31.59], [-7.87, 2.12, 31.66], [-8.34, 4.38, 30.45]], "largest_force_eV_per_A": 0.024}, "notes_on_the_results": {"warnings": ["A negative barrier's size isn't reliable, since the edges were corrected after the charge had settled, and the k-mesh misses the band's extremum. It means that there is little or no barrier, and that the other is about the gap."]}, "run_times": ["structure search with the learned potential PET-MAD and D3 (108 atoms): 167 s on 16 vCPUs (AMD EPYC).", "r²SCAN+rVV10 potentials and edges of a bulk crystal in our DFT code (3 atoms): 4 s on 16 vCPUs (AMD EPYC).", "HSE06 band edges of a bulk crystal in our DFT code (3 atoms): 10 s on 16 vCPUs (AMD EPYC).", "r²SCAN+rVV10 relaxation of a slab in our DFT code, 3 runs (48 to 108 atoms): 79 to 310 s each on 16 vCPUs (AMD EPYC, Intel Xeon).", "r²SCAN+rVV10 single point of a slab in our DFT code, 3 runs (48 to 108 atoms): 56 to 519 s each on 16 vCPUs (AMD EPYC)."]}